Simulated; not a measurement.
{"series": "Adsorption of SiH4 on β-Si₃N₄(0001), beyond DFT", "what_changes": "how the surface is ended", "about": "These values are gathered from the members' own records, and the series may have further members that aren't given here. A pair of members is compared in the methods that have both. The methods disagree on it if two put it in opposite orders, each by more than any stated margin, and it's otherwise too close to tell if one is within that margin. Signs are counted likewise. A percentage is null where the mean size is within the margin. Agreement between methods doesn't show that they're right.", "quantities": [{"quantity": "adsorption energy, in eV", "methods_and_checks": ["Plane-wave PAW DFT, with one adsorbate in a periodic slab's cell. A learned potential proposed the poses, r²SCAN+rVV10 relaxed the best, and the other functionals took its lowest structure, which they relaxed again on metals and left as it was elsewhere, so another form may be lower in them. Each value is for the lowest structure found in which the adsorbate stays whole, counted from the clean slab and the free adsorbate, and is negative for binding. A member that reacted in every start, or in effect in its lowest structure, is missing. Reactions weren't searched for and no barrier was calculated, so a member with no remark on a lower product may be only metastable too. Members can also differ in their cell, as each one's coverage shows, and unlike surfaces in their slab's thickness and in how fully they're ended. The methods beyond DFT are single points on r²SCAN+rVV10's structures. The RPA takes the whole slab and PBEsol's orbitals, and rSE adds renormalised single excitations. A CCSD(T)-corrected value is RPA+rSE's on the slab, or failing that r²SCAN+rVV10's, plus CCSD(T)'s difference from it on a capped cluster."], "members": [{"member": "bare β-Si₃N₄(0001)", "note": "0.7 per nm²; H bonded to the surface's Si at 1.64 Å; counted from a metastable form of the clean slab; the search also met a lower product of a reaction, at -3.94 eV in r²SCAN+rVV10; in r²SCAN+rVV10 its class is unchecked against measurements; in CCSD(T) its class is unchecked against measurements", "CCSD(T)-corrected": -0.86, "RPA+rSE": -0.91, "RPA": -0.76, "r²SCAN+rVV10": -0.98, "rev-vdW-DF2": -0.9, "RPBE-D3": -0.84, "HSE06-D3": -1.09, "ωB97M-V": -0.97}, {"member": "β-Si₃N₄(0001) with 6.0 Cl and 6.0 NH per nm²", "note": "0.7 per nm²; no bond to the surface; in r²SCAN+rVV10 its class is unchecked against measurements; in CCSD(T) its class is unchecked against measurements", "CCSD(T)-corrected": -0.15, "RPA+rSE": -0.14, "RPA": -0.11, "r²SCAN+rVV10": -0.14, "rev-vdW-DF2": -0.14, "RPBE-D3": -0.16, "HSE06-D3": -0.2, "ωB97M-V": -0.17}, {"member": "β-Si₃N₄(0001) with 6.0 F and 6.0 NH per nm²", "note": "0.7 per nm²; no bond to the surface; in r²SCAN+rVV10 its class is unchecked against measurements; in CCSD(T) its class is unchecked against measurements", "CCSD(T)-corrected": -0.22, "RPA+rSE": -0.24, "RPA": -0.16, "r²SCAN+rVV10": -0.26, "rev-vdW-DF2": -0.23, "RPBE-D3": -0.25, "HSE06-D3": -0.31, "ωB97M-V": -0.29}, {"member": "β-Si₃N₄(0001) with 6.0 Si–H and 6.0 NH per nm²", "note": "0.7 per nm²; no bond to the surface; in r²SCAN+rVV10 its class is unchecked against measurements; in CCSD(T) its class is unchecked against measurements", "CCSD(T)-corrected": -0.2, "RPA+rSE": -0.21, "RPA": -0.14, "r²SCAN+rVV10": -0.22, "rev-vdW-DF2": -0.21, "RPBE-D3": -0.25, "HSE06-D3": -0.31, "ωB97M-V": -0.27}, {"member": "β-Si₃N₄(0001) with 6.0 NH₂ and 6.0 NH per nm²", "note": "0.7 per nm²; no bond to the surface; in r²SCAN+rVV10 its class is unchecked against measurements; in CCSD(T) its class is unchecked against measurements", "CCSD(T)-corrected": -0.2, "RPA+rSE": -0.22, "RPA": -0.13, "r²SCAN+rVV10": -0.23, "rev-vdW-DF2": -0.18, "RPBE-D3": -0.23, "HSE06-D3": -0.29, "ωB97M-V": -0.27}, {"member": "β-Si₃N₄(0001) with 6.0 OH and 6.0 NH per nm²", "note": "0.7 per nm²; no bond to the surface; counted from a metastable form of the clean slab; in r²SCAN+rVV10 its class is unchecked against measurements; in CCSD(T) its class is unchecked against measurements", "CCSD(T)-corrected": -0.24, "RPA+rSE": -0.26, "RPA": -0.17, "r²SCAN+rVV10": -0.28, "rev-vdW-DF2": -0.23, "RPBE-D3": -0.26, "HSE06-D3": -0.33, "ωB97M-V": -0.32}], "agreement": {"margin": 0.05, "all methods": {"on_each_member's_sign": {"agree": 6, "disagree": 0}, "on_each_pair's_order": {"agree": 6, "disagree": 0, "too_close_to_tell": 9}}, "RPA+rSE against CCSD(T)-corrected": {"on_each_member's_sign": {"agree": 6, "disagree": 0}, "on_each_pair's_order": {"agree": 7, "disagree": 0, "too_close_to_tell": 8}, "mean_difference": -0.0183, "mean_absolute_difference_as_percent_of_the_mean_size": 7.0, "mean_absolute_difference_in_changes_between_members_as_percent_of_their_mean_size": 8.9}, "RPA against CCSD(T)-corrected": {"on_each_member's_sign": {"agree": 6, "disagree": 0}, "on_each_pair's_order": {"agree": 6, "disagree": 0, "too_close_to_tell": 9}, "mean_difference": 0.0667, "mean_absolute_difference_as_percent_of_the_mean_size": 21.4, "mean_absolute_difference_in_changes_between_members_as_percent_of_their_mean_size": 9.2}, "r²SCAN+rVV10 against CCSD(T)-corrected": {"on_each_member's_sign": {"agree": 6, "disagree": 0}, "on_each_pair's_order": {"agree": 7, "disagree": 0, "too_close_to_tell": 8}, "mean_difference": -0.04, "mean_absolute_difference_as_percent_of_the_mean_size": 13.9, "mean_absolute_difference_in_changes_between_members_as_percent_of_their_mean_size": 19.5}, "rev-vdW-DF2 against CCSD(T)-corrected": {"on_each_member's_sign": {"agree": 6, "disagree": 0}, "on_each_pair's_order": {"agree": 7, "disagree": 0, "too_close_to_tell": 8}, "mean_difference": -0.00333, "mean_absolute_difference_as_percent_of_the_mean_size": 5.3, "mean_absolute_difference_in_changes_between_members_as_percent_of_their_mean_size": 10.3}, "RPBE-D3 against CCSD(T)-corrected": {"on_each_member's_sign": {"agree": 6, "disagree": 0}, "on_each_pair's_order": {"agree": 7, "disagree": 0, "too_close_to_tell": 8}, "mean_difference": -0.02, "mean_absolute_difference_as_percent_of_the_mean_size": 8.6, "mean_absolute_difference_in_changes_between_members_as_percent_of_their_mean_size": 11.4}, "HSE06-D3 against CCSD(T)-corrected": {"on_each_member's_sign": {"agree": 6, "disagree": 0}, "on_each_pair's_order": {"agree": 7, "disagree": 0, "too_close_to_tell": 8}, "mean_difference": -0.11, "mean_absolute_difference_as_percent_of_the_mean_size": 35.3, "mean_absolute_difference_in_changes_between_members_as_percent_of_their_mean_size": 26.0}, "ωB97M-V against CCSD(T)-corrected": {"on_each_member's_sign": {"agree": 6, "disagree": 0}, "on_each_pair's_order": {"agree": 7, "disagree": 0, "too_close_to_tell": 8}, "mean_difference": -0.07, "mean_absolute_difference_as_percent_of_the_mean_size": 22.5, "mean_absolute_difference_in_changes_between_members_as_percent_of_their_mean_size": 13.0}}}]}